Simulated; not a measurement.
{"formula": "ZrMn5P3", "space_group": "P2_1/m", "property": "Bader charges", "method": {"name": "r²SCAN, with Bader's analysis of the density", "program": "our DFT code", "known_error": "In our tests on over 100 crystals, our DFT code's and VASP's mean charges of an element differed by 0.01 e in the median, and by about 0.3 e at most, in perchlorates, where our DFT code's match a calculation with all the electrons."}, "notes": ["Sites are numbered by element in the order of the structure's list, and are given only where an element's atoms differ by 0.05 e or more.", "A Bader charge is not an oxidation state: in a salt it's usually smaller, and in an alloy it also counts how the atoms share the space.", "Our own script averages the atoms' charges, and gives any maximum of the density on a bond between two like atoms of a non-metal or metalloid to those atoms.", "Electrons between the atoms, as in an electride, count as an atom's unless the density has a maximum there.", "The remaining notes are on the crystal's structure and ground state.", "r²SCAN can give a metal moments that are too large, or that the real one lacks, and can choose the wrong order.", "r²SCAN's large moments on Mn made several metals' volumes over 5% too large in our tests."], "caution": "The crystal's structure or ground state is in some doubt; see the notes after the results.", "values": {"mean_charges_e": {"Zr": 1.66, "Mn": 0.52, "P": -1.41}, "charges_of_unlike_sites_e": {"Mn1": 0.47, "Mn2": 0.41, "Mn3": 0.49, "Mn4": 0.81, "Mn5": 0.41, "P1": -1.41, "P2": -1.35, "P3": -1.48}, "mean_basin_volumes_Å3": {"Zr": 13.5, "Mn": 10.8, "P": 17.0}}, "structure": {"cell": {"a": 7.14, "b": 3.581, "c": 9.442, "beta": 100.75}, "sites": [["Zr", "2e", 0.1886, 0.25, 0.2755], ["Mn", "2e", 0.0826, 0.25, 0.593], ["Mn", "2e", 0.3756, 0.25, 0.0034], ["Mn", "2e", 0.4642, 0.25, 0.5928], ["Mn", "2e", 0.6895, 0.25, 0.2227], ["Mn", "2e", 0.8737, 0.25, 0.9956], ["P", "2e", 0.0892, 0.25, 0.8375], ["P", "2e", 0.5818, 0.25, 0.8359], ["P", "2e", 0.7481, 0.25, 0.4933]], "relaxed_in": "r²SCAN", "starting_structure": "a guess, made by putting other elements into another crystal's structure, and relaxing or resizing it with learned potentials"}, "ground_state": {"method": "r²SCAN", "program": "our DFT code", "energy_above_hull_meV_per_atom": 0, "magnetic_order": "ferrimagnetic", "kind_of_order_is_decided_in_this_method": false}, "notes_on_the_results": {"notes": ["The remaining notes are on the crystal's structure and ground state.", "The magnetic order is undecided, since the lowest states are too close to rank with confidence."]}, "run_times": {"this_property": ["Our DFT code, r²SCAN single point with Bader charges (18 atoms, 360 k-points, spin-polarised): 2.0 min on 16 vCPUs (AMD EPYC)."]}}